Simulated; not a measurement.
{"material": "Fm-3m HfO₂(111) on P4₂/nmc HgI₂(001)", "family": "junctions of semiconductors and insulators", "design": {"substrate": "HgI2", "film": "HfO2 Fm-3m", "fit": 1}, "method": "One abrupt interface between two stoichiometric slabs in vacuum, at 0 K, with the film strained to the substrate. Indices are on the axes of each space group's standard setting. Each crystal was relaxed beforehand in r²SCAN+rVV10 in VASP. The learned potential PET-MAD ranked its faces and endings, and with D3 chose the arrangement, and but for magnetic metals and some other magnets set the film's thinning and inner displacements and each slab's far face, which DFT holds as they are. r²SCAN+rVV10 in our DFT code (PAW, 480 eV, dipole correction) relaxed up to 6 Å on each side of the interface, and the same atoms of each slab alone, for up to three pairs of endings. The values are those of the pair with the highest work of separation less the cost of its two cuts, which is the potential's less what the bare slabs gain in DFT. Band edges are those of the unstrained bulk crystals in HSE06, plus any spin–orbit shift from r²SCAN in VASP, lined up by the atoms' potentials in each slab's middle, and followed to the interface along any field there.", "check_against_measurements": {"summary": "The valence offsets were compared with published measurements on 103 pairs, whatever face was measured, and the conduction offsets on 40, many of them derived from measured gaps. They were 0.91 and 0.93 eV off (root mean square). Half of the valence offsets were within 0.38 eV, but 19 missed by over 1 eV, and the worst by 3.9 eV. Sorted afterwards, those with a face that is said to be made neutral by a partly filled plane, or with a warning of a field, did no better than predicting no change, and those with a gap of over 6 eV were about 1.2 eV off. The work and the dipole are unchecked. About a fifth of the library was added after this comparison: most of its magnets, ordered alloys and semimetals, every crystal of over 24 atoms, and those with Pr, Nd or a noble gas.", "properties": {"valence offset": {"bar": "missed, with a mean error in a change of 0.92 eV, against a bar of 0.35 and 1.76 for predicting no change", "least_change_taken_as_resolved": "0.95 eV"}, "conduction offset": {"bar": "missed, with a mean error in a change of 0.70 eV, against a bar of 0.35 and 1.42 for predicting no change", "least_change_taken_as_resolved": "0.95 eV"}}}, "known_limit": "Our DFT code often warns that a k-mesh, which is shifted off Γ, lacks the crystal's symmetry. For 107 bulk crystals with that warning, the HSE06 gaps were within 0.1 eV of VASP's. Its effect on the slabs is untested.", "warnings": ["Nothing tests how far the two crystals would react in time, or whether this interface could be grown. Other faces, endings or oxygen contents can give very different values."], "substrate": {"formula": "HgI2", "space_group": "P4_2/nmc", "lattice_lengths_A": [4.403, 4.403, 12.571], "face": "(001)", "cells_in_the_ending": 1, "outer_planes_before_relaxing": "I, Hg at 1.8 Å", "on_the_relaxed_bare_face": "each element's outermost atom lies at a depth of 0.0 Å for I and 1.8 Å for Hg", "hse06_gap_eV": 1.77, "r2scan_rvv10_gap_without_spin_orbit_coupling_eV": 1.47, "spin_orbit_coupling_included": true, "bare_ionisation_energy_eV": 6.25, "bare_electron_affinity_eV": 4.48}, "film": {"formula": "HfO2", "space_group": "Fm-3m", "lattice_lengths_A": [5.038, 5.038, 5.038], "face": "(111)", "cells_in_the_ending": 1, "outer_planes_before_relaxing": "O, Hf at 0.7 Å, O at 1.5 Å, O at 2.9 Å", "on_the_relaxed_bare_face": "each element's outermost atom lies at a depth of 0.0 Å for O and 0.9 Å for Hf", "note": "The lattice lengths are the unstrained crystal's, and the bare levels the strained film's.", "hse06_gap_eV": 5.43, "r2scan_rvv10_gap_without_spin_orbit_coupling_eV": 4.29, "spin_orbit_coupling_included": true, "bare_ionisation_energy_eV": 7.73, "bare_electron_affinity_eV": 2.3}, "fit": "5 cells of HfO₂(111) on 3 of HgI₂(001), with [1-21] along [110], in 58.1 Å² and 141 atoms; the film is strained by +4.9% and +0.9% in the plane and −3.0% along its normal", "values": {"valence_offset_eV": -1.15, "conduction_offset_eV": 2.51, "work_of_separation_J_per_m2": 0.28, "shortest_distance_across_A": 3.01, "interface_dipole_eV": 0.33, "alignment": "straddling (type I), with the lower conduction edge in HgI₂ and the higher valence edge in HgI₂"}, "standard_errors": {}, "definitions": {"valence_offset_eV": "The film's valence edge less the substrate's.", "conduction_offset_eV": "The film's conduction edge less the substrate's.", "work_of_separation_J_per_m2": "The energy to part the interface into two relaxed slabs, with the film still strained.", "shortest_distance_across_A": "The shortest distance between an atom of the substrate and one of the film.", "interface_dipole_eV": "How far joining raises the film's levels against the substrate's, from where a common vacuum level puts them."}, "search": ["the learned potential PET-MAD, with D3's dispersion, relaxed 32 placings, and has a work of separation of 0.27 J/m² for this one", "HgI₂ ends, before relaxing and in one cell of its face, in I, Hg at 1.8 Å", "HfO₂ ends, before relaxing and in one cell of its face, in O, Hf at 0.7 Å, O at 1.5 Å, O at 2.9 Å"], "other_endings": [], "bonding": "shortest distance across 3.01 Å (O–I, the film's atom first); contacts within 1.17 times their covalent radii and 0.7 Å of both atoms' shortest: Hf–I 3.4 per nm² at 3.58–3.61 Å", "structure": {"cell_A": [[4.403, 4.403, 0.0], [-8.805, 4.403, 0.0], [0.0, 0.0, 57.6]], "symbols": "I Hg I I Hg I I Hg I I Hg I I Hg I I Hg I I Hg I I Hg I I Hg I I Hg I I Hg I I Hg I O Hf O O Hf O O Hf O O Hf O O Hf O O Hf O O Hf O O Hf O O Hf O O Hf O O Hf O O Hf O O Hf O O Hf O O Hf O O Hf O O Hf O O Hf O O Hf O O Hf O O Hf O O Hf O O Hf O O Hf O O Hf O O Hf O O Hf O O Hf O O Hf O O Hf O O Hf O O Hf O O Hf O O Hf O O Hf O", "substrate_atoms": 36, "positions_from_the_learned_potential_A": [[-2.19, 4.4, 7.15], [-4.39, 4.4, 8.92], [-4.39, 6.6, 10.69], [-2.2, 4.4, 13.34], [-2.2, 6.6, 15.11], [-4.4, 6.6, 16.88], [-2.2, 4.4, 19.62], [-4.4, 4.4, 21.39], [-4.4, 6.6, 23.16], [-2.27, 4.32, 25.86], [-1.81, 6.4, 27.59], [-4.17, 6.96, 29.18], [-6.59, 4.4, 7.15], [-8.79, 4.4, 8.92], [0.01, 2.2, 10.69], [-6.6, 4.4, 13.34], [2.2, 2.2, 15.11], [-0.0, 2.2, 16.88], [-6.6, 4.4, 19.62], [0.0, 0.0, 21.39], [-0.0, 2.2, 23.16], [-6.71, 4.32, 25.79], [-6.18, 6.42, 27.43], [0.28, 2.46, 29.4], [2.22, 4.4, 7.15], [0.01, 4.4, 8.92], [-4.39, 2.2, 10.69], [2.2, 4.4, 13.34], [-2.2, 2.2, 15.11], [-4.4, 2.2, 16.88], [2.2, 4.4, 19.62], [-0.0, 4.4, 21.39], [-4.4, 2.2, 23.16], [2.03, 4.4, 25.87], [-1.74, 2.02, 27.65], [-4.14, 2.55, 29.34], [0.92, 4.26, 50.45], [-0.49, 2.86, 49.7], [-1.13, 4.86, 49.01], [-0.49, 2.85, 47.61], [-1.09, 4.91, 46.91], [0.97, 4.32, 46.23], [-1.05, 4.94, 44.75], [1.0, 4.35, 44.07], [-0.47, 2.88, 43.39], [1.01, 4.36, 41.93], [-0.46, 2.89, 41.25], [-1.06, 4.93, 40.57], [-0.46, 2.89, 39.11], [-1.05, 4.94, 38.43], [1.0, 4.35, 37.75], [-1.07, 4.94, 36.32], [1.09, 4.37, 35.6], [-0.53, 2.91, 34.94], [0.94, 4.22, 33.39], [-0.72, 2.94, 32.85], [-1.15, 4.97, 32.1], [-1.73, 6.9, 50.45], [-3.13, 5.5, 49.7], [-3.77, 7.5, 49.01], [-3.13, 5.5, 47.61], [-3.73, 7.55, 46.91], [-1.67, 6.96, 46.23], [-3.69, 7.59, 44.75], [-1.64, 7.0, 44.07], [-3.11, 5.52, 43.39], [-1.63, 7.0, 41.93], [-3.11, 5.53, 41.25], [-3.7, 7.58, 40.57], [-3.1, 5.53, 39.11], [-3.69, 7.58, 38.43], [-1.64, 6.99, 37.75], [-3.72, 7.58, 36.24], [-1.61, 7.01, 35.51], [-2.96, 5.57, 34.78], [-1.33, 7.2, 33.4], [-3.08, 5.73, 32.71], [-3.55, 7.72, 32.14], [-2.61, 3.38, 50.45], [0.39, 6.38, 49.7], [-4.65, 3.98, 49.01], [0.39, 6.38, 47.61], [-4.61, 4.03, 46.91], [-2.55, 3.44, 46.23], [-4.57, 4.06, 44.75], [-2.52, 3.47, 44.07], [-3.99, 2.0, 43.39], [-2.51, 3.48, 41.93], [-3.99, 2.01, 41.25], [-4.58, 4.05, 40.57], [-3.98, 2.01, 39.11], [-4.57, 4.06, 38.43], [-2.53, 3.47, 37.75], [-4.5, 4.1, 36.23], [-2.46, 3.48, 35.64], [0.42, 6.27, 34.91], [-2.62, 3.38, 33.48], [0.46, 6.15, 32.85], [-4.52, 4.66, 31.87], [0.03, 0.74, 50.45], [3.03, 3.74, 49.7], [-2.01, 1.34, 49.01], [3.03, 3.74, 47.61], [-1.97, 1.39, 46.91], [0.09, 0.8, 46.23], [-1.93, 1.42, 44.75], [0.12, 0.83, 44.07], [3.05, 3.76, 43.39], [0.13, 0.84, 41.93], [3.06, 3.77, 41.25], [-1.94, 1.41, 40.57], [3.06, 3.77, 39.11], [-1.93, 1.42, 38.43], [0.12, 0.83, 37.75], [-1.95, 1.47, 36.34], [0.21, 0.87, 35.5], [3.07, 4.11, 34.74], [0.39, 1.18, 33.37], [3.22, 3.8, 32.69], [-1.91, 1.36, 32.06], [-5.25, 6.02, 50.45], [-6.65, 4.62, 49.7], [1.51, 2.22, 49.01], [-6.66, 4.62, 47.61], [1.55, 2.27, 46.91], [-5.19, 6.08, 46.23], [1.59, 2.3, 44.75], [-5.16, 6.11, 44.07], [-6.63, 4.64, 43.39], [-5.16, 6.12, 41.93], [-6.63, 4.65, 41.25], [1.58, 2.29, 40.57], [-6.62, 4.65, 39.11], [1.59, 2.3, 38.43], [-5.17, 6.11, 37.75], [1.71, 2.37, 36.21], [-5.09, 6.04, 35.66], [-6.62, 4.62, 34.91], [-5.1, 6.31, 33.68], [-6.4, 4.89, 32.73], [2.24, 2.35, 31.73]], "relaxed_positions_A": [[-2.19, 4.4, 7.15], [-4.39, 4.4, 8.92], [-4.39, 6.6, 10.69], [-2.2, 4.4, 13.34], [-2.2, 6.6, 15.11], [-4.4, 6.6, 16.88], [-2.2, 4.4, 19.62], [-4.4, 4.4, 21.39], [-4.4, 6.6, 23.16], [-2.24, 4.31, 25.87], [-1.84, 6.42, 27.59], [-4.18, 6.91, 29.18], [-6.59, 4.4, 7.15], [-8.79, 4.4, 8.92], [0.01, 2.2, 10.69], [-6.6, 4.4, 13.34], [2.2, 2.2, 15.11], [0.0, 2.2, 16.88], [-6.6, 4.4, 19.62], [0.0, 0.0, 21.39], [0.0, 2.2, 23.16], [-6.68, 4.31, 25.79], [-6.2, 6.45, 27.41], [0.3, 2.42, 29.43], [2.22, 4.4, 7.15], [0.01, 4.4, 8.92], [-4.39, 2.2, 10.69], [2.2, 4.4, 13.34], [-2.2, 2.2, 15.11], [-4.4, 2.2, 16.88], [2.2, 4.4, 19.62], [0.0, 4.4, 21.39], [-4.4, 2.2, 23.16], [2.05, 4.42, 25.88], [-1.73, 2.04, 27.68], [-4.15, 2.51, 29.35], [0.91, 4.26, 50.44], [-0.49, 2.86, 49.69], [-1.13, 4.86, 49.0], [-0.49, 2.85, 47.6], [-1.09, 4.91, 46.9], [0.97, 4.32, 46.22], [-1.05, 4.94, 44.75], [1.0, 4.35, 44.07], [-0.47, 2.88, 43.39], [1.01, 4.36, 41.92], [-0.47, 2.89, 41.24], [-1.06, 4.93, 40.56], [-0.46, 2.89, 39.1], [-1.05, 4.94, 38.42], [1.0, 4.35, 37.74], [-1.07, 4.95, 36.31], [1.1, 4.37, 35.59], [-0.54, 2.92, 34.94], [0.95, 4.22, 33.39], [-0.72, 2.95, 32.85], [-1.14, 4.97, 32.11], [-1.73, 6.9, 50.44], [-3.13, 5.5, 49.69], [-3.77, 7.5, 49.0], [-3.13, 5.5, 47.6], [-3.73, 7.55, 46.9], [-1.67, 6.96, 46.22], [-3.69, 7.59, 44.75], [-1.64, 6.99, 44.07], [-3.11, 5.52, 43.39], [-1.63, 7.0, 41.92], [-3.11, 5.53, 41.24], [-3.7, 7.58, 40.56], [-3.1, 5.53, 39.1], [-3.69, 7.58, 38.42], [-1.65, 6.99, 37.74], [-3.71, 7.58, 36.24], [-1.6, 7.0, 35.51], [-2.97, 5.58, 34.8], [-1.33, 7.19, 33.41], [-3.09, 5.72, 32.72], [-3.55, 7.73, 32.15], [-2.61, 3.38, 50.44], [0.39, 6.38, 49.69], [-4.65, 3.98, 49.0], [0.39, 6.38, 47.6], [-4.61, 4.03, 46.9], [-2.55, 3.44, 46.22], [-4.57, 4.06, 44.75], [-2.52, 3.47, 44.07], [-3.99, 2.0, 43.39], [-2.51, 3.48, 41.92], [-3.99, 2.0, 41.24], [-4.58, 4.05, 40.56], [-3.98, 2.01, 39.1], [-4.57, 4.06, 38.42], [-2.53, 3.47, 37.74], [-4.5, 4.1, 36.23], [-2.46, 3.48, 35.63], [0.44, 6.27, 34.91], [-2.63, 3.4, 33.47], [0.47, 6.16, 32.84], [-4.52, 4.64, 31.89], [0.03, 0.74, 50.44], [3.03, 3.74, 49.69], [-2.01, 1.34, 49.0], [3.03, 3.73, 47.6], [-1.97, 1.38, 46.9], [0.09, 0.8, 46.22], [-1.93, 1.42, 44.75], [0.12, 0.83, 44.07], [3.05, 3.76, 43.39], [0.13, 0.84, 41.92], [3.06, 3.77, 41.24], [-1.94, 1.41, 40.56], [3.06, 3.77, 39.1], [-1.93, 1.42, 38.42], [0.12, 0.82, 37.74], [-1.95, 1.47, 36.33], [0.21, 0.87, 35.49], [3.08, 4.1, 34.75], [0.39, 1.19, 33.37], [3.21, 3.8, 32.68], [-1.91, 1.38, 32.08], [-5.25, 6.02, 50.44], [-6.65, 4.62, 49.69], [1.51, 2.22, 49.0], [-6.66, 4.62, 47.6], [1.55, 2.27, 46.9], [-5.19, 6.08, 46.22], [1.59, 2.3, 44.75], [-5.16, 6.11, 44.07], [-6.63, 4.64, 43.39], [-5.16, 6.12, 41.92], [-6.63, 4.65, 41.24], [1.58, 2.29, 40.56], [-6.62, 4.65, 39.1], [1.59, 2.3, 38.42], [-5.17, 6.11, 37.74], [1.7, 2.37, 36.21], [-5.09, 6.05, 35.65], [-6.62, 4.63, 34.9], [-5.1, 6.31, 33.67], [-6.41, 4.88, 32.73], [2.24, 2.35, 31.73]], "largest_force_eV_per_A": 0.066}, "run_times": ["structure search with the learned potential PET-MAD and D3 (141 atoms): 576 s on 16 vCPUs (AMD EPYC).", "r²SCAN+rVV10 potentials and edges of a bulk crystal in our DFT code, 2 runs (3 to 6 atoms): 5 to 7 s each on 16 vCPUs (AMD EPYC, Intel Xeon).", "HSE06 band edges of a bulk crystal in our DFT code, 2 runs (3 to 6 atoms): 8 to 13 s each on 16 vCPUs (AMD EPYC, Intel Xeon).", "r²SCAN+rVV10 relaxation of a slab in our DFT code, 3 runs (36 to 141 atoms): 40 to 567 s each on 16 vCPUs (Intel Xeon).", "r²SCAN+rVV10 single point of a slab in our DFT code, 3 runs (36 to 141 atoms): 37 to 271 s each on 16 vCPUs (AMD EPYC, Intel Xeon)."]}